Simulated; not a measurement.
{"series": "Substitutional P at the 1/2⟨111⟩ 71° mixed dislocation in bcc elements", "what_changes": "the host", "about": "These values are gathered from the members' own records, and the series may have further members that aren't given here. A pair of members is compared in the methods that have both. The methods disagree on it if two put it in opposite orders, each by more than any stated margin, and it's otherwise too close to tell if one is within that margin. Signs are counted likewise. A percentage is null where the mean size is within the margin. Agreement between methods doesn't show that they're right.", "quantities": [{"quantity": "the binding energy at the best place found, in eV (positive for attraction)", "methods_and_checks": ["Plane-wave PAW DFT, on periodic arrays of dislocations 1 to 4 nm apart. PBEsol relaxed the structures, or RPBE those of Fe, Co and Ni, and the other methods are single points. This kind of calculation narrowly missed its check against measurements. r²SCAN gave 9 of 13 bindings within a factor of 1.5 (median error 18%), while H in Al, N in Fe, O in Ta and Ag in Al were 36 to 70% too weak. Differences between like cases had 13 of 16 signs right, but a median error of 53%, where 50% was allowed. That covers only the hosts Al, Fe, Ni, Cu, Ag, Ta and W."], "members": [{"member": "Nb", "PBEsol": 1.19, "r²SCAN": 1.25, "RPBE": 1.22}, {"member": "Mo", "PBEsol": 1.64, "r²SCAN": 1.78, "RPBE": 1.63}, {"member": "Ta", "PBEsol": 1.64, "r²SCAN": 1.7, "RPBE": 1.62}, {"member": "W", "PBEsol": 1.98, "r²SCAN": 2.2, "RPBE": 1.94}], "agreement": {"margin": 0.03, "all methods": {"on_each_member's_sign": {"agree": 4, "disagree": 0}, "on_each_pair's_order": {"agree": 5, "disagree": 0, "too_close_to_tell": 1}}, "r²SCAN against PBEsol": {"on_each_member's_sign": {"agree": 4, "disagree": 0}, "on_each_pair's_order": {"agree": 5, "disagree": 0, "too_close_to_tell": 1}, "mean_difference": 0.12, "mean_absolute_difference_as_percent_of_the_mean_size": 7.4, "mean_absolute_difference_in_changes_between_members_as_percent_of_their_mean_size": 23.6}, "RPBE against PBEsol": {"on_each_member's_sign": {"agree": 4, "disagree": 0}, "on_each_pair's_order": {"agree": 5, "disagree": 0, "too_close_to_tell": 1}, "mean_difference": -0.01, "mean_absolute_difference_as_percent_of_the_mean_size": 1.6, "mean_absolute_difference_in_changes_between_members_as_percent_of_their_mean_size": 9.3}}}]}